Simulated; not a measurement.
{"property": "how strain changes a point defect's energies", "host": "4H-SiC", "formula": "SiC", "defect": "Be on a site of Si paired with O on a site of C", "symbol": "Be_Si–O_C", "method": "Plane-wave PAW DFT, in a supercell of 160 sites with one k-point away from Γ, Gaussian smearing of 0.01 eV and no symmetry, at 0 K and without vibrations, dispersion or spin–orbit coupling. Each charge starts from its own lowest site, structure and spin, which a search of many sites, rebonded shapes and random moves had found in r²SCAN and HSE06, without strain and with an older build. HSE06 relaxed the atoms to 0.005 eV/Å without strain, and to 0.01 at each strain of the series. DD-r²SCAN and r²SCAN each moved the atoms again, without strain. Each method has its own lattice and elastic constants, and its cutoff's middle is 510 eV in HSE06, 570 eV in DD-r²SCAN and 570 eV in r²SCAN. DD-r²SCAN is a dielectric-dependent global hybrid on r²SCAN, whose 15.1% of exact exchange is the inverse of r²SCAN's optical permittivity. G₀W₀ gives only the slope of the host's gap, on r²SCAN's orbitals and lattice and among 6×6×2 k-points. Each relaxed cell was searched for lower electronic states. A strained one starts from the unstrained structure and magnetic order, so another form may come lower under strain. Dipoles come from the stress less the perfect supercell's, averaged over the defect's own symmetry.", "known_error": "Against measurements, and as a share of their mean size, HSE06 missed the volumes of 12 dopants in Si, Ge, GaAs and diamond by 20% on average, the pressure shifts of 16 levels in Si, Ge, GaAs and InP by 19%, and the traceless dipoles of 6 defects in Si and diamond by 26%, with every clear sign right. Most of those levels' shifts are largely the band's own. No other host was checked, and so no oxide or nitride.", "definitions": "Strain and stress are positive in tension. The conventional cell's a lies along x and its b in the plane of x and y, and tensors are listed as xx, yy, zz, yz, xz and xy. The elastic dipole is minus the formation energy's slope in the strain, with the atoms' chemical potentials fixed. The relaxation volume is that energy's slope in the pressure, where 1 Å³ is 6.24 meV/GPa. It's the crystal's change of volume at a fixed number of sites. An atom's listed neighbours are only its nearest, and may leave out bonds that are over about a tenth longer. Under biaxial strain the crystal is a film on the named plane with a free face, and under uniaxial stress a bar along the named direction with free sides, both by linear elasticity. Slopes are for the printed orientation under each equivalent plane or direction. The series takes at each sign the one that lowers the energy most, as if the defect could turn. The values hold only for the printed form and its copies under the host's symmetry. Any form on an unlike site or along an unlike bond (basal instead of along c, or the reverse) wasn't strained, though it can lie close in energy and have slopes of the other sign.", "notes": [], "host_crystal": {"space_group": "P6_3mc", "a_b_c_Å": {"HSE06": [3.073, 3.073, 10.056], "DD-r²SCAN": [3.069, 3.069, 10.048], "r²SCAN": [3.078, 3.078, 10.077]}, "volume_per_atom_Å3": {"HSE06": 10.28, "DD-r²SCAN": 10.25, "r²SCAN": 10.33}, "bulk_modulus_GPa": {"HSE06": 232, "DD-r²SCAN": 235, "r²SCAN": 227}, "elastic_constants_in_HSE06_GPa": {"C11": 528, "C12": 115, "C13": 57, "C33": 577, "C44": 171, "C66": 207}, "band_gap_eV": {"HSE06": 3.15, "DD-r²SCAN": 3.51, "r²SCAN": 2.61}, "gap_under_pressure_meV_per_GPa": {"HSE06": 2.3, "DD-r²SCAN": 3.0, "r²SCAN": 2.3, "G₀W₀": 4.4}}, "states": [{"charge": 0, "net_spin_μB": 0, "structure_in_HSE06": {"point_group_within_0.1_Å": "m", "in_words": "One Be has 3 C at 1.79 Å, and lies 0.38 Å from a site of Si, which in the perfect crystal has 4 neighbours at a mean 1.88 Å. One O has 3 Si at 1.85 Å, and lies 0.29 Å from a site of C, which in the perfect crystal has 4 neighbours at a mean 1.88 Å.", "nearest_atoms_Å": ["Be 0.00 1.20 0.43", "O 0.00 -1.20 -0.43", "C 1.54 1.75 -0.32", "C -1.53 1.74 -0.32", "C 0.00 0.86 2.19", "Si 1.57 -1.86 0.29", "Si -1.57 -1.87 0.29", "Si 0.00 -0.96 -2.26"]}, "Bader_charges_and_volumes_in_HSE06": "Be +1.67 e and 1.9 Å³; O -1.72 e and 13.3 Å³; the perfect host's C -2.86 e and 16.3 Å³; the perfect host's Si +2.86 e and 4.3 Å³", "elastic_dipole_eV": {"HSE06": [-6.3, 1.3, -6.5, 2.6, 0.0, 0.0], "DD-r²SCAN": [-6.4, 1.3, -6.7, 2.6, 0.0, 0.0], "r²SCAN": [-6.2, 1.3, -6.4, 2.5, 0.0, 0.0]}, "relaxation_volume_Å3": {"HSE06": -2.7, "DD-r²SCAN": -2.7, "r²SCAN": -2.7}, "slopes_of_the_formation_energy": {"meV_per_%_of_biaxial_strain": {"(0 0 1)": {"HSE06": 37, "DD-r²SCAN": 39, "r²SCAN": 38}}, "meV_per_%_of_strain_under_uniaxial_stress": {"[1 0 0]": {"HSE06": 61, "DD-r²SCAN": 62, "r²SCAN": 60}, "[1 1 0], [0 1 0]": {"HSE06": -9, "DD-r²SCAN": -8, "r²SCAN": -7}}}}], "agreement_of_the_methods": "Each of the defect's volumes and slopes has 3 methods. Of the 4 that aren't close to zero, they agree on every sign, and their range is a median 5% of the largest size.", "series_in_HSE06": {"hydrostatic_pressure": {"volume_change_%": [-1.5, 0.0, 1.5], "pressure_GPa": [3.6, 0.0, -3.38], "band_gap_eV": [3.153, 3.146, 3.138], "charge_0": {"change_in_formation_energy_meV": [-62, 0, 54], "mean_distance_from_Be_to_its_3_nearest_C_Å": [1.78, 1.791, 1.801], "mean_distance_from_O_to_its_3_nearest_Si_Å": [1.842, 1.85, 1.858]}}, "biaxial_strain_on_(0 0 1)": {"strain_%": [-2.0, -1.0, 0.0, 1.0, 2.0], "stress_GPa": [-13.7, -6.58, 0.0, 6.06, 11.62], "volume_change_per_unit_strain": 1.8, "band_gap_eV": [2.986, 3.073, 3.146, 3.145, 3.042], "charge_0": {"change_in_formation_energy_meV": [-122, -49, 0, 26, 30], "mean_distance_from_Be_to_its_3_nearest_C_Å": [1.771, 1.78, 1.791, 1.801, 1.812], "mean_distance_from_O_to_its_3_nearest_Si_Å": [1.838, 1.844, 1.85, 1.857, 1.864]}}, "uniaxial_stress_along_[1 0 0]_unless_another_is_named": {"strain_%": [-1.0, 0.0, 1.0], "stress_GPa": [-5.12, 0.0, 4.87], "volume_change_per_unit_strain": 0.71, "band_gap_eV": [3.04, 3.146, 3.069], "charge_0": {"direction": ["[1 0 0]", null, "[1 1 0]"], "change_in_formation_energy_meV": [-65, 0, -15], "mean_distance_from_Be_to_its_3_nearest_C_Å": [1.782, 1.791, 1.793], "mean_distance_from_O_to_its_3_nearest_Si_Å": [1.843, 1.85, 1.85]}}}, "run_times": ["HSE06 relaxation and search for lower states of the perfect supercell, in the DFT code (160 atoms): 21 s on one H100.", "HSE06 relaxation and search for lower states, in the DFT code (160 atoms): 23 s on one H100.", "HSE06 relaxations and searches for lower states under strain of the perfect supercell, in the DFT code, 4 runs (160 atoms): 33 to 60 s each on one H200.", "HSE06 relaxations and searches for lower states under strain, in the DFT code (160 atoms): 128 s on one H100.", "DD-r²SCAN relaxation and search for lower states of the perfect supercell, in the DFT code (160 atoms): 26 s on one H100.", "DD-r²SCAN relaxation and search for lower states, in the DFT code (160 atoms): 35 s on one H100.", "r²SCAN relaxation and search for lower states of the perfect supercell, in the DFT code (160 atoms): 89 s on 8 vCPUs (AMD EPYC).", "r²SCAN relaxation and search for lower states, in the DFT code (160 atoms): 130 s on 8 vCPUs (AMD EPYC 9755)."]}